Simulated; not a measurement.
{"series": "Wet etching by OH⁻, with no further water molecules: SiF₃ bound to another Si through O", "what_changes": "the group that leaves", "about": "These values are gathered from the members' own records, and the series may have further members that aren't given here. A pair of members is compared in the methods that have both. The methods disagree on it if two put it in opposite orders, each by more than any stated margin, and it's otherwise too close to tell if one is within that margin. Signs are counted likewise. A percentage is null where the mean size is within the margin. Agreement between methods doesn't show that they're right.", "quantities": [{"quantity": "the free-energy barrier at 25 °C, in kJ/mol, as the largest rise from the separate reactants, their complex or an intermediate", "methods_and_checks": ["Each cluster is a free molecule, whose name gives the bond that breaks after a dash, or as atoms 1 and 2 of its SMILES, and one step's rate isn't a film's etch rate. The functionals' values are def2-TZVPD single points by PySCF 2.15.1, in SMD water unless another continuum is named, on B3LYP-D4's structures, which a learned potential proposed, and with B3LYP-D4's vibrations. Any CCSD(T) is Psi4 1.11's DLPNO, with MP2's correction to the basis limit and ωB97M-V's solvation. The separate reactants are the cluster alone, and the etchant with its waters, each at 1 mol/L but for water, which is pure. Every method's barrier is along the path whose top is the lowest found by ωB97M-V, though it may start from a minimum beside that path, and every method's highest free energy is on that same path, which needn't be the lowest by the other methods. These calculations missed their check against measurements. ωB97M-V's barriers are 13 kJ/mol (17%) off on average for molecules in water, and order 49 of 53 clearly different pairs rightly, but its differences are about as far off as the measured ones are large. Against films' etch rates it's 27 kJ/mol (30%) off for Si, Ge and their compounds, and 44 (54%) too low for metals' oxides. It orders only 24 of 35 clear pairs of films rightly, and wrongly makes nitride faster than silica in dilute HF, and Ge slower than Si in H₂O₂.", "The continuum alone hydrates a small ion too weakly, so with few waters the separate reactants lie too high, by tens of kJ/mol where there are none, and the levels above them are too low. The barrier can still be much higher, with so little water to carry a proton or hydrate the group that leaves.", "Water's own path also runs in such a bath, so a barrier above water's doesn't mean that this etchant slows the step."], "members": [{"member": "SiF₃–OSiH₃", "note": "Associative.", "ωB97M-V": 92.7, "PBE0-D3(BJ)": 87.6, "r²SCAN-D4": 85.0, "LC-ωPBE-D3(BJ)": 97.8, "CCSD(T)": 90.9, "ωB97M-V in C-PCM": 94.2}, {"member": "SiF₃–OSi(OH)₃", "note": "Associative.", "ωB97M-V": 86.7, "PBE0-D3(BJ)": 84.5, "r²SCAN-D4": 82.5, "LC-ωPBE-D3(BJ)": 91.8, "CCSD(T)": 84.9, "ωB97M-V in C-PCM": 91.3}], "agreement": {"margin": 4.0, "all methods": {"on_each_member's_sign": {"agree": 2, "disagree": 0}, "on_each_pair's_order": {"agree": 0, "disagree": 0, "too_close_to_tell": 1}}, "PBE0-D3(BJ) against ωB97M-V": {"on_each_member's_sign": {"agree": 2, "disagree": 0}, "on_each_pair's_order": {"agree": 0, "disagree": 0, "too_close_to_tell": 1}, "mean_difference": -3.65, "mean_absolute_difference_as_percent_of_the_mean_size": 4.1, "mean_absolute_difference_in_changes_between_members_as_percent_of_their_mean_size": 48.3}, "r²SCAN-D4 against ωB97M-V": {"on_each_member's_sign": {"agree": 2, "disagree": 0}, "on_each_pair's_order": {"agree": 0, "disagree": 0, "too_close_to_tell": 1}, "mean_difference": -5.95, "mean_absolute_difference_as_percent_of_the_mean_size": 6.6, "mean_absolute_difference_in_changes_between_members_as_percent_of_their_mean_size": 58.3}, "LC-ωPBE-D3(BJ) against ωB97M-V": {"on_each_member's_sign": {"agree": 2, "disagree": 0}, "on_each_pair's_order": {"agree": 1, "disagree": 0}, "mean_difference": 5.1, "mean_absolute_difference_as_percent_of_the_mean_size": 5.7, "mean_absolute_difference_in_changes_between_members_as_percent_of_their_mean_size": 0.0}, "CCSD(T) against ωB97M-V": {"on_each_member's_sign": {"agree": 2, "disagree": 0}, "on_each_pair's_order": {"agree": 1, "disagree": 0}, "mean_difference": -1.8, "mean_absolute_difference_as_percent_of_the_mean_size": 2.0, "mean_absolute_difference_in_changes_between_members_as_percent_of_their_mean_size": 0.0}, "ωB97M-V in C-PCM against ωB97M-V": {"on_each_member's_sign": {"agree": 2, "disagree": 0}, "on_each_pair's_order": {"agree": 0, "disagree": 0, "too_close_to_tell": 1}, "mean_difference": 3.05, "mean_absolute_difference_as_percent_of_the_mean_size": 3.4, "mean_absolute_difference_in_changes_between_members_as_percent_of_their_mean_size": 51.7}}}, {"quantity": "the path's highest free energy above the separate reactants at 25 °C, in kJ/mol", "methods_and_checks": ["Each cluster is a free molecule, whose name gives the bond that breaks after a dash, or as atoms 1 and 2 of its SMILES, and one step's rate isn't a film's etch rate. The functionals' values are def2-TZVPD single points by PySCF 2.15.1, in SMD water unless another continuum is named, on B3LYP-D4's structures, which a learned potential proposed, and with B3LYP-D4's vibrations. Any CCSD(T) is Psi4 1.11's DLPNO, with MP2's correction to the basis limit and ωB97M-V's solvation. The separate reactants are the cluster alone, and the etchant with its waters, each at 1 mol/L but for water, which is pure. Every method's barrier is along the path whose top is the lowest found by ωB97M-V, though it may start from a minimum beside that path, and every method's highest free energy is on that same path, which needn't be the lowest by the other methods. These calculations missed their check against measurements. ωB97M-V's barriers are 13 kJ/mol (17%) off on average for molecules in water, and order 49 of 53 clearly different pairs rightly, but its differences are about as far off as the measured ones are large. Against films' etch rates it's 27 kJ/mol (30%) off for Si, Ge and their compounds, and 44 (54%) too low for metals' oxides. It orders only 24 of 35 clear pairs of films rightly, and wrongly makes nitride faster than silica in dilute HF, and Ge slower than Si in H₂O₂.", "The continuum alone hydrates a small ion too weakly, so with few waters the separate reactants lie too high, by tens of kJ/mol where there are none, and the levels above them are too low. The barrier can still be much higher, with so little water to carry a proton or hydrate the group that leaves.", "Water's own path also runs in such a bath, so a barrier above water's doesn't mean that this etchant slows the step."], "members": [{"member": "SiF₃–OSiH₃", "ωB97M-V": 17.8, "PBE0-D3(BJ)": 20.7, "r²SCAN-D4": 14.8, "LC-ωPBE-D3(BJ)": 22.5, "CCSD(T)": 20.6, "ωB97M-V in C-PCM": 17.0}, {"member": "SiF₃–OSi(OH)₃", "ωB97M-V": -48.3, "PBE0-D3(BJ)": -47.7, "r²SCAN-D4": -54.3, "LC-ωPBE-D3(BJ)": -43.0, "CCSD(T)": -43.6, "ωB97M-V in C-PCM": -72.2}], "agreement": {"margin": 4.0, "all methods": {"on_each_member's_sign": {"agree": 2, "disagree": 0}, "on_each_pair's_order": {"agree": 1, "disagree": 0}}, "PBE0-D3(BJ) against ωB97M-V": {"on_each_member's_sign": {"agree": 2, "disagree": 0}, "on_each_pair's_order": {"agree": 1, "disagree": 0}, "mean_difference": 1.75, "mean_absolute_difference_as_percent_of_the_mean_size": 5.3, "mean_absolute_difference_in_changes_between_members_as_percent_of_their_mean_size": 3.5}, "r²SCAN-D4 against ωB97M-V": {"on_each_member's_sign": {"agree": 2, "disagree": 0}, "on_each_pair's_order": {"agree": 1, "disagree": 0}, "mean_difference": -4.5, "mean_absolute_difference_as_percent_of_the_mean_size": 13.6, "mean_absolute_difference_in_changes_between_members_as_percent_of_their_mean_size": 4.5}, "LC-ωPBE-D3(BJ) against ωB97M-V": {"on_each_member's_sign": {"agree": 2, "disagree": 0}, "on_each_pair's_order": {"agree": 1, "disagree": 0}, "mean_difference": 5.0, "mean_absolute_difference_as_percent_of_the_mean_size": 15.1, "mean_absolute_difference_in_changes_between_members_as_percent_of_their_mean_size": 0.9}, "CCSD(T) against ωB97M-V": {"on_each_member's_sign": {"agree": 2, "disagree": 0}, "on_each_pair's_order": {"agree": 1, "disagree": 0}, "mean_difference": 3.75, "mean_absolute_difference_as_percent_of_the_mean_size": 11.3, "mean_absolute_difference_in_changes_between_members_as_percent_of_their_mean_size": 2.9}, "ωB97M-V in C-PCM against ωB97M-V": {"on_each_member's_sign": {"agree": 2, "disagree": 0}, "on_each_pair's_order": {"agree": 1, "disagree": 0}, "mean_difference": -12.4, "mean_absolute_difference_as_percent_of_the_mean_size": 37.4, "mean_absolute_difference_in_changes_between_members_as_percent_of_their_mean_size": 34.9}}}]}